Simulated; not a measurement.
{"formula": "FrNpS2", "space_group": "P6_3/mmc", "property": "Bader charges", "method": {"name": "r²SCAN+rVV10, with Bader's analysis of the density", "program": "our DFT code", "known_error": "In our tests on over 100 crystals, our DFT code's and VASP's mean charges of an element differed by 0.01 e in the median, and by about 0.3 e at most, in perchlorates, where our DFT code's match a calculation with all the electrons."}, "notes": ["A Bader charge is not an oxidation state: in a salt it's usually smaller, and in an alloy it also counts how the atoms share the space.", "Our own script averages the atoms' charges, and gives any maximum of the density on a bond between two like atoms of a non-metal or metalloid to those atoms.", "The values leave out spin–orbit coupling.", "The remaining notes are on the crystal's structure and ground state.", "Nearly all the compounds of Fr from which the hull is built are copies of like elements' compounds, so a missing competing phase is likelier than usual.", "A partly filled 5f shell has several states in r²SCAN, and a calculation can end in one that is up to 0.1 eV per atom above the lowest, with another gap and another ranking of the magnetic orders.", "The ground state's moments on neptunium are the spins alone, without the orbital moments that spin–orbit coupling brings. The real moments on neptunium, and their order, may be quite different, or they may vanish.", "r²SCAN puts the filled 5f levels of neptunium too high and the empty ones too low, so the real gap may be much wider than r²SCAN's. Spin–orbit coupling, which is left out, splits the 5f bands of neptunium, and may change the band gap markedly.", "r²SCAN+rVV10 can choose the wrong magnetic order, or give one to a crystal that really has none."], "values": {"mean_charges_e": {"Fr": 0.78, "Np": 1.89, "S": -1.34}, "mean_basin_volumes_Å3": {"Fr": 39.6, "Np": 21.6, "S": 31.7}}, "structure": {"cell": {"a": 4.2, "c": 16.307}, "sites": [["Fr", "2c", "1/3", "2/3", 0.25], ["Np", "2a", 0, 0, 0], ["S", "4f", "1/3", "2/3", 0.5906]], "relaxed_in": "r²SCAN+rVV10", "starting_structure": "a guess, made by putting other elements into another crystal's structure, with its cell estimated from like compounds, by learned potentials and a fit to DFT's volumes"}, "ground_state": {"method": "r²SCAN+rVV10", "program": "our DFT code", "energy_above_hull_meV_per_atom": 0, "magnetic_order": "antiferromagnetic"}, "run_times": {"this_property": ["Our DFT code, r²SCAN+rVV10 single point with Bader charges (16 atoms, 40 k-points, spin-polarised): 5.4 min on 16 vCPUs (AMD EPYC)."]}}